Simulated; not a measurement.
{"material": "P-3c1 Mg₄Nb₂O₉(0001) on P4₂/nmc ZrO₂(001)", "family": "junctions of semiconductors and insulators", "design": {"substrate": "ZrO2 P4_2/nmc", "film": "Mg4Nb2O9", "fit": 1}, "method": "One abrupt interface between two stoichiometric slabs in vacuum, at 0 K, with the film strained to the substrate. Indices are on the axes of each space group's standard setting. Each crystal was relaxed beforehand in r²SCAN+rVV10 in VASP. The learned potential PET-MAD ranked its faces and endings, and with D3 chose the arrangement, and but for magnetic metals and some other magnets set the film's thinning and inner displacements and each slab's far face, which DFT holds as they are. r²SCAN+rVV10 in our DFT code (PAW, 480 eV, dipole correction) relaxed up to 6 Å on each side of the interface, and the same atoms of each slab alone, for up to three pairs of endings. The values are those of the pair with the highest work of separation less the cost of its two cuts, which is the potential's less what the bare slabs gain in DFT. Band edges are those of the unstrained bulk crystals in HSE06, plus any spin–orbit shift from r²SCAN in VASP, lined up by the atoms' potentials in each slab's middle, and followed to the interface along any field there.", "check_against_measurements": {"summary": "The valence offsets were compared with published measurements on 103 pairs, whatever face was measured, and the conduction offsets on 40, many of them derived from measured gaps. They were 0.91 and 0.93 eV off (root mean square). Half of the valence offsets were within 0.38 eV, but 19 missed by over 1 eV, and the worst by 3.9 eV. Sorted afterwards, those with a face that is said to be made neutral by a partly filled plane, or with a warning of a field, did no better than predicting no change, and those with a gap of over 6 eV were about 1.2 eV off. The work and the dipole are unchecked. About a fifth of the library was added after this comparison: most of its magnets, ordered alloys and semimetals, every crystal of over 24 atoms, and those with Pr, Nd or a noble gas.", "properties": {"valence offset": {"bar": "missed, with a mean error in a change of 0.92 eV, against a bar of 0.35 and 1.76 for predicting no change", "least_change_taken_as_resolved": "0.95 eV"}, "conduction offset": {"bar": "missed, with a mean error in a change of 0.70 eV, against a bar of 0.35 and 1.42 for predicting no change", "least_change_taken_as_resolved": "0.95 eV"}}}, "warnings": ["Only those faces of Mg₄Nb₂O₉ that have small cells were tried, so it may have one of lower energy.", "Nothing tests how far the two crystals would react in time, or whether this interface could be grown. Other faces, endings or oxygen contents can give very different values."], "substrate": {"formula": "ZrO2", "space_group": "P4_2/nmc", "lattice_lengths_A": [3.596, 3.596, 5.201], "face": "(001)", "cells_in_the_ending": 1, "outer_planes_before_relaxing": "O, Zr at 1.0 Å, O at 2.1 Å, O at 2.6 Å", "on_the_relaxed_bare_face": "each element's outermost atom lies at a depth of 0.0 Å for O and 0.9 Å for Zr", "hse06_gap_eV": 5.69, "r2scan_rvv10_gap_without_spin_orbit_coupling_eV": 4.58, "spin_orbit_coupling_included": true, "bare_ionisation_energy_eV": 8.9, "bare_electron_affinity_eV": 3.21}, "film": {"formula": "Mg4Nb2O9", "space_group": "P-3c1", "lattice_lengths_A": [5.138, 5.138, 13.939], "face": "(0001)", "cells_in_the_ending": 1, "outer_planes_before_relaxing": "Mg, O₃ at 0.9 Å, Nb at 1.7 Å, Mg at 2.4 Å", "on_the_relaxed_bare_face": "each element's outermost atom lies at a depth of 0.0 Å for Mg, 0.4 Å for O and 1.3 Å for Nb", "note": "The lattice lengths are the unstrained crystal's, and the bare levels the strained film's.", "hse06_gap_eV": 5.25, "r2scan_rvv10_gap_without_spin_orbit_coupling_eV": 4.14, "spin_orbit_coupling_included": true, "bare_ionisation_energy_eV": 5.74, "bare_electron_affinity_eV": 0.49}, "fit": "3 cells of Mg₄Nb₂O₉(0001) on 5 of ZrO₂(001), with [11-20] along [110], in 64.7 Å² and 240 atoms; the film is strained by −1.0% and −4.8% in the plane and +2.1% along its normal", "values": {"valence_offset_eV": 1.39, "conduction_offset_eV": 0.95, "work_of_separation_J_per_m2": 1.14, "shortest_distance_across_A": 1.93, "interface_dipole_eV": -1.77, "alignment": "staggered (type II), with the lower conduction edge in ZrO₂ and the higher valence edge in Mg₄Nb₂O₉"}, "standard_errors": {}, "definitions": {"valence_offset_eV": "The film's valence edge less the substrate's.", "conduction_offset_eV": "The film's conduction edge less the substrate's.", "work_of_separation_J_per_m2": "The energy to part the interface into two relaxed slabs, with the film still strained.", "shortest_distance_across_A": "The shortest distance between an atom of the substrate and one of the film.", "interface_dipole_eV": "How far joining raises the film's levels against the substrate's, from where a common vacuum level puts them."}, "search": ["the learned potential PET-MAD, with D3's dispersion, relaxed 32 placings, and has a work of separation of 1.24 J/m² for this one", "ZrO₂ ends, before relaxing and in one cell of its face, in O, Zr at 1.0 Å, O at 2.1 Å, O at 2.6 Å", "Mg₄Nb₂O₉ ends, before relaxing and in one cell of its face, in Mg, O₃ at 0.9 Å, Nb at 1.7 Å, Mg at 2.4 Å"], "other_endings": [], "bonding": "shortest distance across 1.93 Å (Mg–O, the film's atom first); contacts within 1.17 times their covalent radii and 0.7 Å of both atoms' shortest: Mg–O 6.2 per nm² at 1.93–2.28 Å, O–Zr 3.1 per nm² at 2.14–2.17 Å", "structure": {"cell_A": [[3.596, 3.596, 0.0], [-10.788, 7.192, 0.0], [0.0, 0.0, 53.76]], "symbols": "O Zr O O Zr O O Zr O O Zr O O Zr O O Zr O O Zr O O Zr O O Zr O O Zr O O Zr O O Zr O O Zr O O Zr O O Zr O O Zr O O Zr O O Zr O O Zr O O Zr O O Zr O O Zr O O Zr O O Zr O O Zr O O Zr O O Zr O O Zr O O Zr O O Zr O O Zr O O Zr O O Zr O O Zr O O Zr O Mg O O O Nb Mg O O O Mg Nb O O O Mg Mg O O O Nb Mg O O O Mg Nb O O O Mg Mg O O O Nb Mg O O O Mg Nb O O O Mg Mg O O O Nb Mg O O O Mg Nb O O O Mg Mg O O O Nb Mg O O O Mg Nb O O O Mg Mg O O O Nb Mg O O O Mg Nb O O O Mg Mg O O O Nb Mg O O O Mg Nb O O O Mg Mg O O O Nb Mg O O O Mg Nb O O O Mg Mg O O O Nb Mg O O O Mg Nb O O O Mg", "substrate_atoms": 105, "positions_from_the_learned_potential_A": [[-5.41, 7.2, 7.13], [-5.41, 9.0, 8.07], [-7.21, 9.0, 9.01], [-5.41, 7.2, 9.74], [-7.21, 7.19, 10.71], [-7.2, 8.99, 11.72], [-5.4, 7.19, 12.32], [-5.39, 8.99, 13.33], [-7.19, 8.99, 14.37], [-5.39, 7.19, 14.89], [-7.19, 7.19, 15.93], [-7.19, 8.99, 16.98], [-5.39, 7.19, 17.49], [-5.39, 8.99, 18.53], [-7.19, 9.01, 19.55], [-5.31, 7.35, 20.2], [-7.19, 7.34, 21.06], [-7.57, 9.03, 22.11], [-4.96, 7.57, 23.09], [-5.27, 9.05, 24.39], [-7.28, 8.75, 24.81], [-1.82, 3.6, 7.13], [-1.81, 5.4, 8.07], [-3.61, 5.4, 9.01], [-1.81, 3.6, 9.74], [-3.61, 3.6, 10.71], [-3.6, 5.4, 11.72], [-1.8, 3.6, 12.32], [-1.8, 5.39, 13.33], [-3.6, 5.39, 14.37], [-1.8, 3.6, 14.89], [-3.6, 3.6, 15.93], [-3.6, 5.39, 16.98], [-1.8, 3.6, 17.49], [-1.8, 5.39, 18.53], [-3.63, 5.16, 19.49], [-1.79, 3.55, 20.22], [-3.67, 3.59, 21.09], [-3.59, 5.5, 22.04], [-1.97, 3.39, 23.04], [-1.9, 5.39, 23.47], [-3.46, 5.54, 24.74], [-1.82, 7.2, 7.13], [-5.41, 5.4, 8.07], [-7.21, 5.4, 9.01], [-1.81, 7.2, 9.74], [-3.61, 7.19, 10.71], [-7.2, 5.4, 11.72], [-1.8, 7.19, 12.32], [-5.39, 5.39, 13.33], [-7.19, 5.39, 14.37], [-1.8, 7.19, 14.89], [-3.6, 7.19, 15.93], [-7.19, 5.39, 16.98], [-1.8, 7.19, 17.49], [-5.39, 5.39, 18.53], [-7.17, 5.52, 19.59], [-1.91, 7.13, 20.12], [-3.54, 7.5, 21.28], [-6.73, 5.71, 22.1], [-5.37, 3.74, 22.78], [-5.19, 5.58, 23.69], [-6.84, 5.93, 24.76], [-9.01, 7.2, 7.13], [1.78, 1.8, 8.07], [-0.02, 1.81, 9.01], [-9.01, 7.2, 9.74], [3.58, 3.6, 10.71], [-0.01, 1.8, 11.72], [-8.99, 7.19, 12.32], [1.8, 1.8, 13.33], [0.0, 1.8, 14.37], [-8.99, 7.19, 14.89], [0.0, 0.0, 15.93], [0.0, 1.8, 16.98], [-8.99, 7.19, 17.49], [1.8, 1.8, 18.53], [0.03, 1.85, 19.56], [-9.02, 7.18, 20.16], [-10.75, 7.23, 21.22], [0.25, 1.8, 22.13], [-9.12, 7.0, 23.08], [1.77, 1.78, 23.76], [0.0, 1.65, 24.77], [1.78, 3.6, 7.13], [-1.81, 1.8, 8.07], [-0.02, 5.4, 9.01], [1.78, 3.6, 9.74], [-0.02, 3.6, 10.71], [-0.01, 5.4, 11.72], [1.8, 3.6, 12.32], [-1.8, 1.8, 13.33], [-0.0, 5.39, 14.37], [1.8, 3.6, 14.89], [0.0, 3.6, 15.93], [-0.0, 5.39, 16.98], [1.8, 3.6, 17.49], [-1.8, 1.8, 18.53], [-0.0, 5.44, 19.54], [1.83, 3.69, 20.23], [0.02, 3.56, 21.16], [-0.28, 5.35, 22.06], [1.61, 3.78, 23.25], [-2.07, 1.85, 24.35], [-0.49, 5.61, 24.85], [-4.53, 5.3, 46.63], [-4.18, 3.53, 46.19], [-1.47, 4.54, 46.17], [-3.22, 6.52, 46.16], [-2.55, 3.29, 45.3], [-1.74, 6.05, 44.76], [-5.91, 4.1, 43.79], [-2.91, 4.7, 43.8], [0.0, 5.82, 43.8], [-4.56, 5.27, 42.91], [-2.52, 3.26, 42.28], [-3.45, 6.39, 41.44], [-6.05, 5.59, 41.44], [-4.13, 3.77, 41.44], [-1.74, 6.07, 40.44], [-4.54, 5.24, 40.03], [-2.82, 4.92, 39.04], [-0.22, 5.72, 39.03], [-5.74, 3.95, 39.03], [-2.56, 3.26, 38.2], [-1.72, 6.05, 37.54], [-3.95, 3.62, 36.69], [-3.38, 6.63, 36.68], [-1.5, 4.3, 36.68], [-4.55, 5.28, 35.82], [-2.53, 3.24, 35.16], [-5.67, 4.17, 34.33], [-4.86, 6.77, 34.33], [-3.05, 4.85, 34.33], [-1.75, 6.05, 33.33], [-4.52, 5.26, 32.92], [-4.2, 3.54, 31.93], [-1.41, 4.54, 31.92], [-3.22, 6.46, 31.92], [-2.55, 3.3, 31.05], [-1.72, 6.03, 30.37], [-5.92, 4.13, 29.58], [-2.91, 4.64, 29.59], [0.05, 5.78, 29.51], [-4.54, 5.25, 28.61], [-2.49, 3.18, 27.96], [-3.29, 6.42, 27.37], [-6.09, 5.62, 27.35], [-4.06, 3.75, 27.25], [-1.66, 6.0, 26.47], [-9.33, 6.5, 46.63], [-5.38, 8.32, 46.19], [-6.27, 5.73, 46.17], [-8.01, 7.71, 46.16], [-3.75, 8.08, 45.3], [-6.53, 7.24, 44.76], [-7.11, 8.89, 43.79], [-7.7, 5.9, 43.8], [-4.79, 7.01, 43.8], [-9.36, 6.47, 42.91], [-3.72, 8.05, 42.28], [-8.24, 7.59, 41.44], [-7.25, 10.38, 41.44], [-5.32, 8.56, 41.44], [-6.53, 7.27, 40.44], [-9.33, 6.44, 40.03], [-7.61, 6.12, 39.04], [-5.02, 6.92, 39.03], [-6.94, 8.74, 39.03], [-3.75, 8.06, 38.2], [-6.51, 7.25, 37.54], [-5.15, 8.41, 36.69], [-8.17, 7.83, 36.68], [-6.29, 5.5, 36.68], [-9.34, 6.48, 35.82], [-3.73, 8.03, 35.16], [-6.86, 8.96, 34.33], [-9.66, 7.97, 34.33], [-7.84, 6.05, 34.33], [-6.54, 7.25, 33.33], [-9.31, 6.46, 32.92], [-5.4, 8.34, 31.93], [-6.2, 5.74, 31.92], [-8.02, 7.66, 31.92], [-3.72, 8.06, 31.04], [-6.51, 7.21, 30.44], [-7.05, 8.9, 29.61], [-7.73, 5.88, 29.55], [-4.81, 7.05, 29.49], [-9.34, 6.58, 28.79], [-3.79, 8.06, 27.96], [-8.28, 7.6, 27.3], [-7.11, 10.35, 27.32], [-5.1, 8.37, 26.45], [-6.69, 7.18, 26.32], [0.26, 4.1, 46.63], [0.62, 2.33, 46.19], [3.32, 3.34, 46.17], [-2.02, 1.72, 46.16], [-8.55, 9.28, 45.3], [-0.54, 1.25, 44.76], [-1.11, 2.9, 43.79], [1.89, 3.5, 43.8], [-9.59, 8.21, 43.8], [0.23, 4.08, 42.91], [-8.51, 9.25, 42.28], [-2.25, 1.6, 41.44], [-1.25, 4.39, 41.44], [0.67, 2.57, 41.44], [-0.54, 1.27, 40.44], [0.26, 4.05, 40.03], [1.97, 3.72, 39.04], [-9.81, 8.12, 39.03], [-0.94, 2.75, 39.03], [-8.55, 9.26, 38.2], [-0.52, 1.25, 37.54], [0.84, 2.42, 36.69], [-2.18, 1.84, 36.68], [-7.49, 10.29, 36.68], [0.25, 4.08, 35.82], [-8.52, 9.23, 35.16], [-0.87, 2.97, 34.33], [-0.07, 5.57, 34.33], [1.75, 3.65, 34.33], [-0.55, 1.26, 33.33], [0.27, 4.06, 32.92], [0.6, 2.34, 31.93], [-7.4, 10.53, 31.92], [-2.02, 1.67, 31.92], [-8.53, 9.27, 31.1], [-0.53, 1.24, 30.51], [-1.13, 2.8, 29.54], [1.94, 3.51, 29.61], [-9.57, 8.28, 29.62], [0.21, 3.97, 28.78], [-8.4, 9.28, 28.1], [-2.02, 1.88, 26.55], [-1.24, 4.42, 27.42], [0.85, 2.75, 27.32], [-0.16, 1.3, 26.65]], "relaxed_positions_A": [[-5.41, 7.2, 7.13], [-5.41, 9.0, 8.07], [-7.21, 9.0, 9.01], [-5.41, 7.2, 9.74], [-7.21, 7.19, 10.71], [-7.2, 8.99, 11.72], [-5.4, 7.19, 12.32], [-5.39, 8.99, 13.33], [-7.19, 8.99, 14.37], [-5.39, 7.19, 14.89], [-7.19, 7.19, 15.93], [-7.19, 8.99, 16.98], [-5.39, 7.19, 17.49], [-5.39, 8.99, 18.53], [-7.2, 8.99, 19.54], [-5.32, 7.35, 20.19], [-7.2, 7.34, 21.07], [-7.57, 9.03, 22.09], [-4.97, 7.56, 23.07], [-5.27, 9.05, 24.4], [-7.28, 8.76, 24.78], [-1.82, 3.6, 7.13], [-1.81, 5.4, 8.07], [-3.61, 5.4, 9.01], [-1.81, 3.6, 9.74], [-3.61, 3.6, 10.71], [-3.6, 5.4, 11.72], [-1.8, 3.6, 12.32], [-1.8, 5.39, 13.33], [-3.6, 5.39, 14.37], [-1.8, 3.6, 14.89], [-3.6, 3.6, 15.93], [-3.6, 5.39, 16.98], [-1.8, 3.6, 17.49], [-1.8, 5.39, 18.53], [-3.63, 5.19, 19.49], [-1.79, 3.55, 20.21], [-3.67, 3.58, 21.1], [-3.59, 5.49, 22.03], [-1.97, 3.38, 23.02], [-1.91, 5.38, 23.47], [-3.47, 5.54, 24.72], [-1.82, 7.2, 7.13], [-5.41, 5.4, 8.07], [-7.21, 5.4, 9.01], [-1.81, 7.2, 9.74], [-3.61, 7.19, 10.71], [-7.2, 5.4, 11.72], [-1.8, 7.19, 12.32], [-5.39, 5.39, 13.33], [-7.19, 5.39, 14.37], [-1.8, 7.19, 14.89], [-3.6, 7.19, 15.93], [-7.19, 5.39, 16.98], [-1.8, 7.19, 17.49], [-5.39, 5.39, 18.53], [-7.17, 5.52, 19.57], [-1.9, 7.14, 20.11], [-3.54, 7.49, 21.27], [-6.73, 5.7, 22.08], [-5.38, 3.73, 22.77], [-5.2, 5.58, 23.68], [-6.84, 5.94, 24.75], [-9.01, 7.2, 7.13], [1.78, 1.8, 8.07], [-0.02, 1.81, 9.01], [-9.01, 7.2, 9.74], [3.58, 3.6, 10.71], [-0.01, 1.8, 11.72], [-8.99, 7.19, 12.32], [1.8, 1.8, 13.33], [0.0, 1.8, 14.37], [-8.99, 7.19, 14.89], [0.0, 0.0, 15.93], [0.0, 1.8, 16.98], [-8.99, 7.19, 17.49], [1.8, 1.8, 18.53], [0.03, 1.86, 19.54], [-9.02, 7.18, 20.15], [-10.75, 7.23, 21.23], [0.25, 1.81, 22.11], [-9.11, 7.0, 23.05], [1.77, 1.78, 23.75], [0.0, 1.62, 24.76], [1.78, 3.6, 7.13], [-1.81, 1.8, 8.07], [-0.02, 5.4, 9.01], [1.78, 3.6, 9.74], [-0.02, 3.6, 10.71], [-0.01, 5.4, 11.72], [1.8, 3.6, 12.32], [-1.8, 1.8, 13.33], [0.0, 5.39, 14.37], [1.8, 3.6, 14.89], [0.0, 3.6, 15.93], [0.0, 5.39, 16.98], [1.8, 3.6, 17.49], [-1.8, 1.8, 18.53], [-0.01, 5.42, 19.53], [1.83, 3.69, 20.22], [0.02, 3.56, 21.16], [-0.3, 5.35, 22.05], [1.61, 3.78, 23.23], [-2.07, 1.84, 24.36], [-0.5, 5.61, 24.84], [-4.53, 5.31, 46.62], [-4.18, 3.54, 46.17], [-1.47, 4.54, 46.16], [-3.22, 6.52, 46.14], [-2.55, 3.29, 45.29], [-1.74, 6.05, 44.75], [-5.91, 4.11, 43.78], [-2.9, 4.7, 43.79], [0.0, 5.82, 43.79], [-4.56, 5.28, 42.9], [-2.52, 3.26, 42.27], [-3.45, 6.4, 41.43], [-6.05, 5.59, 41.43], [-4.13, 3.78, 41.43], [-1.74, 6.07, 40.43], [-4.53, 5.25, 40.02], [-2.82, 4.93, 39.03], [-0.22, 5.73, 39.02], [-5.74, 3.96, 39.02], [-2.56, 3.27, 38.18], [-1.71, 6.06, 37.53], [-3.95, 3.62, 36.67], [-3.38, 6.64, 36.67], [-1.5, 4.31, 36.67], [-4.54, 5.29, 35.81], [-2.53, 3.25, 35.15], [-5.67, 4.18, 34.31], [-4.86, 6.78, 34.32], [-3.05, 4.86, 34.31], [-1.75, 6.06, 33.32], [-4.52, 5.26, 32.91], [-4.2, 3.55, 31.91], [-1.41, 4.55, 31.91], [-3.22, 6.47, 31.91], [-2.55, 3.3, 31.05], [-1.72, 6.04, 30.37], [-5.92, 4.12, 29.56], [-2.9, 4.64, 29.57], [0.05, 5.78, 29.5], [-4.54, 5.25, 28.61], [-2.49, 3.2, 27.97], [-3.29, 6.42, 27.36], [-6.09, 5.62, 27.34], [-4.06, 3.77, 27.23], [-1.64, 6.01, 26.47], [-9.33, 6.51, 46.62], [-5.37, 8.33, 46.17], [-6.27, 5.74, 46.16], [-8.01, 7.72, 46.14], [-3.75, 8.09, 45.29], [-6.53, 7.25, 44.75], [-7.11, 8.9, 43.78], [-7.7, 5.9, 43.79], [-4.79, 7.02, 43.79], [-9.36, 6.48, 42.9], [-3.72, 8.06, 42.27], [-8.24, 7.6, 41.43], [-7.24, 10.39, 41.43], [-5.32, 8.57, 41.43], [-6.53, 7.27, 40.43], [-9.33, 6.45, 40.02], [-7.61, 6.13, 39.03], [-5.02, 6.93, 39.02], [-6.94, 8.75, 39.02], [-3.75, 8.06, 38.18], [-6.51, 7.25, 37.53], [-5.15, 8.42, 36.67], [-8.17, 7.84, 36.67], [-6.29, 5.51, 36.67], [-9.34, 6.48, 35.81], [-3.73, 8.04, 35.15], [-6.86, 8.97, 34.31], [-9.66, 7.98, 34.32], [-7.84, 6.05, 34.31], [-6.54, 7.26, 33.32], [-9.31, 6.46, 32.91], [-5.39, 8.35, 31.91], [-6.2, 5.75, 31.91], [-8.02, 7.67, 31.91], [-3.72, 8.07, 31.04], [-6.51, 7.22, 30.43], [-7.05, 8.91, 29.59], [-7.72, 5.89, 29.53], [-4.81, 7.06, 29.47], [-9.34, 6.59, 28.78], [-3.78, 8.06, 27.96], [-8.28, 7.61, 27.29], [-7.1, 10.34, 27.3], [-5.09, 8.36, 26.41], [-6.69, 7.18, 26.32], [0.26, 4.11, 46.62], [0.62, 2.34, 46.17], [3.32, 3.34, 46.16], [-2.02, 1.73, 46.14], [-8.55, 9.29, 45.29], [-0.54, 1.26, 44.75], [-1.11, 2.91, 43.78], [1.89, 3.51, 43.79], [-9.59, 8.22, 43.79], [0.23, 4.08, 42.9], [-8.51, 9.26, 42.27], [-2.25, 1.61, 41.43], [-1.25, 4.39, 41.43], [0.67, 2.58, 41.43], [-0.54, 1.28, 40.43], [0.26, 4.05, 40.02], [1.97, 3.73, 39.03], [-9.81, 8.13, 39.02], [-0.94, 2.76, 39.02], [-8.55, 9.26, 38.18], [-0.52, 1.26, 37.53], [0.84, 2.43, 36.67], [-2.18, 1.84, 36.67], [-7.49, 10.3, 36.67], [0.25, 4.09, 35.81], [-8.52, 9.24, 35.15], [-0.87, 2.98, 34.31], [-0.07, 5.58, 34.32], [1.75, 3.66, 34.31], [-0.55, 1.27, 33.32], [0.27, 4.07, 32.91], [0.6, 2.35, 31.91], [-7.4, 10.54, 31.91], [-2.02, 1.68, 31.91], [-8.53, 9.28, 31.09], [-0.52, 1.25, 30.5], [-1.13, 2.8, 29.52], [1.95, 3.52, 29.59], [-9.57, 8.29, 29.6], [0.22, 3.97, 28.78], [-8.39, 9.29, 28.09], [-2.02, 1.9, 26.53], [-1.23, 4.42, 27.42], [0.86, 2.77, 27.3], [-0.16, 1.32, 26.65]], "largest_force_eV_per_A": 0.037}, "run_times": ["structure search with the learned potential PET-MAD and D3 (240 atoms): 648 s on 16 vCPUs (Intel Xeon).", "r²SCAN+rVV10 potentials and edges of a bulk crystal in our DFT code, 2 runs (6 to 30 atoms): 4 to 8 s each on 16 vCPUs (AMD EPYC).", "HSE06 band edges of a bulk crystal in our DFT code (6 atoms): 6 s on 16 vCPUs (AMD EPYC).", "HSE06 band edges of a bulk crystal in our DFT code (30 atoms): 11 s on 60 vCPUs (AMD EPYC).", "r²SCAN+rVV10 relaxation of a slab in our DFT code, 3 runs (105 to 240 atoms): 95 to 1,708 s each on 16 vCPUs (Intel Xeon).", "r²SCAN+rVV10 single point of a slab in our DFT code, 3 runs (105 to 240 atoms): 38 to 486 s each on 16 vCPUs (Intel Xeon)."]}